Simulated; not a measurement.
{"formula": "La4Pt9Al24", "space_group": "P-1", "property": "plasma frequency and Fermi velocity", "method": {"name": "r²SCAN", "program": "The DFT code and BoltzTraP2 26.3.1", "known_error": "In our tests on 28 metals, its plasma frequencies missed the measured ones by 13% in the median and were mostly too high, most of all in the magnets Fe and FeSn, at 1.7 and 2.6 times the measured."}, "notes": ["BoltzTraP2 interpolated the bands from 1301 irreducible k-points. The sums over the Fermi surface are at 300 K, without spin–orbit coupling. The plasma frequency is Drude's, unscreened. All electrons are taken to have one mean free path λ, which isn't calculated. Correlations that make electrons heavier are left out."], "structure": {"cell": {"a": 7.576, "b": 7.577, "c": 13.345, "alpha": 79.09, "beta": 84.57, "gamma": 60.16}, "sites": [["La", "2i", 0.0015, 0.7317, 0.8077], ["La", "2i", 0.3324, 0.0626, 0.8076], ["Pt", "1a", 0, 0, 0], ["Pt", "2i", 0.0056, 0.1159, 0.6357], ["Pt", "2i", 0.3293, 0.3292, 0.0001], ["Pt", "2i", 0.3279, 0.4545, 0.6353], ["Pt", "2i", 0.3328, 0.2064, 0.3643], ["Al", "2i", -0.0003, 0.8146, 0.5574], ["Al", "2i", 0.0031, 0.649, 0.0527], ["Al", "2i", 0.0086, 0.5538, 0.3369], ["Al", "2i", 0.1347, 0.8035, 0.1855], ["Al", "2i", 0.3336, 0.1472, 0.5574], ["Al", "2i", 0.3326, 0.52, 0.4411], ["Al", "2i", 0.3336, 0.9792, 0.0526], ["Al", "2i", 0.3341, 0.8782, 0.3369], ["Al", "2i", 0.3361, 0.4022, 0.1841], ["Al", "2i", 0.3353, 0.6785, 0.9587], ["Al", "2i", 0.3427, 0.7698, 0.6618], ["Al", "2i", 0.4631, 0.3974, 0.8159]], "relaxed_in": "r²SCAN", "starting_structure": "a guess, made by putting other elements into another crystal's structure, and relaxing or resizing it with learned potentials"}, "values": {"plasma_frequency_eV": 3.04, "rms_fermi_velocity_1e5_m_per_s": 5.72, "resistivity_times_mean_free_path_1e-16_ohm_m2": 32.5, "lowest_plasma_frequency_eV": 1.84, "highest_plasma_frequency_eV": 3.53, "resistivity_times_mean_free_path_along_best_axis_1e-16_ohm_m2": 24.8, "resistivity_times_mean_free_path_along_worst_axis_1e-16_ohm_m2": 77.1}, "ground_state": {"method": "r²SCAN", "program": "dft", "energy_above_hull_meV_per_atom": 0, "magnetic_order": "none"}, "notes_on_the_results": {"notes": ["The plasma frequency is 3.53 eV at 17° from a, 3.44 at 19° from the normal to the ac plane and 1.84 normal to the ab plane, with a root mean square of 3.04. On their own k-mesh, these sums have 0.19 states per eV and atom at the Fermi level.", "The resistivity times λ is 24.8 × 10⁻¹⁶ Ω m² at 17° from a, 25.6 at 19° from the normal to the ac plane and 77.1 normal to the ab plane, with a harmonic mean of 32.5."]}, "run_times": {"this_property": ["r²SCAN single point with band energies, 8 runs (37 atoms, 96 k-points): from 46 s (bands at 64 k-points) to 2.1 min (bands at 320 k-points) on 16 vCPUs (AMD EPYC), summing to 13 min.", "BoltzTraP2, band interpolation and Boltzmann transport, 4 runs (37 atoms, 8 bands): from 3 s (64 irreducible k-points) to 9 s (1,301 irreducible k-points) on 4 vCPUs (Intel Xeon), summing to 19 s.", "Together these used 3.4 vCPU-hours."]}}